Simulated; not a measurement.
{"property": "binding of a point defect to a dislocation", "host": "Au", "host_structure": "fcc", "dislocation": "1/2⟨110⟩ 60° dislocation", "burgers_vector": "1/2⟨110⟩, 2.89 Å long", "line": "⟨110⟩", "glide_plane": "{111}", "defect": "Al in place of Au", "series": ["Substitutes for Au, and its vacancy, at the 1/2⟨110⟩ 60° dislocation in Au, by defect", "Al in place of Au at the dislocations of Au, by dislocation", "Substitutional Al at the 1/2⟨110⟩ 60° dislocation in fcc elements, by host"], "definition": "The defect's energy in the perfect crystal less that at its best place found at the core, each over the same cell without it, so that a positive value means attraction. The defect is defined by the atoms added and removed, and may take any shape.", "cell": "A periodic cell of 630 atoms, 8.7 Å long along the line, has two straight dislocations of opposite sign. Each lies 22 Å from the nearest other, and the cell was strained to cancel its mean normal stresses across the line, which leaves shear stresses of up to 0.6 GPa. Like dislocations repeat every 44 Å on a glide plane, which makes a split or spread core narrower than a lone one. One dislocation takes the defect.", "method": "Plane-wave PAW DFT in our DFT code, at 0 K, with no vibrations or spin–orbit coupling. Every run has a cutoff of 330 eV (the middle of its fade, and below the program's default for many elements), with our DFT code's larger frozen core for Au, and Gaussian smearing of 0.25 eV. PBEsol relaxed the structures, at its own lattice. The values in r²SCAN and RPBE are single points on those, scaled to each one's own volume. Each supercell's energy follows our DFT code's search for lower electronic states, magnetic ones included. The reference is a perfect supercell of 243 atoms with the same length along the line. Forces are under 0.02 eV/Å, with the atoms over 12 Å across the line from the defect held, on a 1×1×2 k-mesh that is shifted by a quarter step. Half-shifted meshes of 2×2×7 and 3×3×7 in the two cells, run from the same moments with no new search, change PBEsol's binding by -0.06 eV, which is added to each method's value. They also decide between places within 0.08 eV.", "search": "At the core the learned potential PET-MAD made 41 relaxations, from unlike sites and from random leaps. DFT relaxed 5 structures: the lowest of those and some sites picked for their strain or bonding. The perfect crystal was searched likewise, with 1 in DFT.", "known_errors": "This kind of calculation narrowly missed its check against measurements. r²SCAN gave 9 of 13 bindings within a factor of 1.5 (median error 18%), while H in Al, N in Fe, O in Ta and Ag in Al were 36 to 70% too weak. Differences between like cases had 13 of 16 signs right, but a median error of 53%, where 50% was allowed. That covers only the hosts Al, Fe, Ni, Cu, Ag, Ta and W. In a test with embedded-atom potentials, this cell bound a vacancy 15% more strongly in Al and 26% more strongly in Cu than a cell over twice as wide. In 5 DFT repeats, a line at least half as long again changed the binding by 0.015 eV (3%) on average. In 11 random cases, a search twice as wide and from another seed changed none by over 0.03 eV (3%). On nine bindings in Al, Cu, Mo and W, eight of them in smaller cells, r²SCAN in VASP differed by 0.012 eV (2%) on average, and by at most 0.035 eV (9%). On 27 in Al, Nb and Ta it differed by 0.029 eV (4%) on average, and most for Fe, whose moments differed too: by 0.12 eV (14%) in Ta, and by 0.23 eV in Nb, where our DFT code found no binding. In 58 tests of r²SCAN, PBEsol and RPBE on small cells, these settings gave forces within 0.5% of those at 600 eV with the default cores.", "doubts": ["Some of these results are doubtful; see the notes after them."], "binding_energy_eV": {"PBEsol": 0.17, "r²SCAN": 0.15, "RPBE": 0.13}, "agreement": "All find attraction. They span 0.04 eV, or 27% of their mean size.", "by_place": {"about": "PBEsol's binding at each unlike place that it relaxed, on the relaxations' mesh, plus the finer meshes' change of the best place's binding. So the other rows can be 0.1 eV off.", "columns": ["x from the core's middle (Å)", "y", "the clean site's volume (% over the crystal's)", "nearest atoms", "binding (eV)"], "rows": [[-3.5, -0.3, -1.3, "11 Au at 2.67–2.91 Å", 0.17], [-1.1, -0.3, -1.2, "12 Au at 2.67–3.31 Å", 0.15], [-5.8, -0.3, -1.2, "11 Au at 2.68–2.91 Å", 0.15], [-15.5, 0.1, -0.1, "12 Au at 2.77–2.93 Å", 0.01, "between the dislocations"], [-3.2, 2.2, 4.7, "12 Au at 2.70–3.24 Å", -0.01]]}, "structures_in_PBEsol": {"about": "Of the main states. Atoms are given in Å from the guest, with z along the line, and at the core y normal to {111}. The crystal's nearest neighbours are 2.89 Å apart. A Löwdin charge depends on its basis, and suits only a comparison of the two places.", "clean_core": {"atoms_unlike_the_crystal's_by_common_neighbour_analysis_in_2.89_ang_of_line": {"hcp": 7, "other": 5}}, "at_the_core": {"ang_from_the_core's_middle": 3.5, "side": "the extra half-plane's (compressed)", "clean_site's_Voronoi_volume_percent_over_the_crystal's": -1.3, "nearest_atoms": "11 Au at 2.67–2.91 Å", "ang_off_its_site": 0.04, "host_atoms_that_moved_over_0.3_bonds": 0, "Lowdin_charge_e": -0.88, "moment_added_to_the_cell_muB": 0.0, "atoms": ["Al 0.00 0.00 0.00", "Au -2.29 0.10 -1.37", "Au 2.30 0.09 1.38", "Au 2.30 0.08 -1.43", "Au -2.30 0.08 1.44", "Au 0.20 2.35 -1.38", "Au 0.20 2.37 1.44", "Au 0.74 -2.33 1.34", "Au -1.67 -2.32 -0.05", "Au 0.00 0.00 -2.89", "Au 0.00 0.01 2.89", "Au 0.75 -2.37 -1.51", "Au -2.49 2.52 0.08", "Au 2.89 2.49 0.01", "Au 3.18 -2.35 -0.13", "Au -1.69 -2.38 2.85", "Au -1.69 -2.38 -2.94"]}, "in_the_perfect_crystal": {"nearest_atoms": "12 Au at 2.84–2.85 Å", "ang_off_its_site": 0.0, "host_atoms_that_moved_over_0.3_bonds": 0, "Lowdin_charge_e": -0.88, "moment_added_to_the_cell_muB": 0.0, "atoms": ["Al 0.00 0.00 0.00", "Au 1.64 2.32 0.00", "Au -1.64 -2.32 0.00", "Au -0.82 2.32 1.42", "Au 0.82 -2.32 -1.42", "Au -2.46 0.00 1.43", "Au 2.46 0.00 -1.43", "Au 0.82 -2.32 1.43", "Au -0.82 2.32 -1.43", "Au -2.46 0.00 -1.42", "Au 2.46 0.00 1.42", "Au 0.00 0.00 -2.85", "Au 0.00 0.00 2.85", "Au -1.67 -2.36 -2.89", "Au 1.67 2.36 2.89", "Au -1.67 -2.37 2.90", "Au -3.35 2.37 0.00", "Au 3.35 -2.37 0.00", "Au 1.67 2.37 -2.90"]}}, "notes_on_the_results": {"doubts": ["The other methods borrow the main one's correction for the k-mesh. For this guest their difference from it changes between perfect supercells, so their bindings may be a tenth or more off."]}, "run_times": ["PBEsol relaxation of the host alone in the dipole's cell, with a search for lower electronic states, in our DFT code (630 atoms): 240 s on one H200.", "a search of a defect's sites and shapes, with the learned potential PET-MAD, 2 runs (243 to 630 atoms): 100 to 233 s each on 16 vCPUs (AMD EPYC, Intel Xeon).", "PBEsol relaxation of the defect in the dipole's cell, with a search for lower electronic states, in our DFT code, 5 runs (630 atoms): 149 to 204 s each on one H100.", "PBEsol single point of the host alone in the dipole's cell, on a finer mesh, in our DFT code (630 atoms): 78 s on one H200.", "PBEsol single point of the defect in the dipole's cell, on a finer mesh, in our DFT code, 3 runs (630 atoms): 155 to 158 s each on one H100.", "r²SCAN single point of the defect in the dipole's cell, with a search for lower electronic states, in our DFT code (630 atoms): 215 s on one H100.", "r²SCAN single point of the host alone in the dipole's cell, with a search for lower electronic states, in our DFT code (630 atoms): 214 s on one H100.", "RPBE single point of the defect in the dipole's cell, with a search for lower electronic states, in our DFT code (630 atoms): 132 s on one H100.", "RPBE single point of the host alone in the dipole's cell, with a search for lower electronic states, in our DFT code (630 atoms): 135 s on one H100.", "PBEsol relaxation of the host alone in the perfect supercell, with a search for lower electronic states, in our DFT code (243 atoms): 644 s on 16 vCPUs (AMD EPYC).", "PBEsol relaxation of the defect in the perfect supercell, with a search for lower electronic states, in our DFT code (243 atoms): 26 s on one H100.", "PBEsol single point of the host alone in the perfect supercell, on a finer mesh, in our DFT code (243 atoms): 26 s on one H100.", "PBEsol single point of the defect in the perfect supercell, on a finer mesh, in our DFT code (243 atoms): 26 s on one H100.", "r²SCAN single point of the defect in the perfect supercell, with a search for lower electronic states, in our DFT code (243 atoms): 33 s on one H100.", "r²SCAN single point of the host alone in the perfect supercell, with a search for lower electronic states, in our DFT code (243 atoms): 846 s on 16 vCPUs (AMD EPYC).", "RPBE single point of the defect in the perfect supercell, with a search for lower electronic states, in our DFT code (243 atoms): 22 s on one H100.", "RPBE single point of the host alone in the perfect supercell, with a search for lower electronic states, in our DFT code (243 atoms): 603 s on 16 vCPUs (AMD EPYC)."]}